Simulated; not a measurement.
{"formula": "Zr5Ge3N", "space_group": "P6_3/mcm", "property": "Bader charges", "method": {"name": "r²SCAN, with Bader's analysis of the density", "program": "our DFT code", "known_error": "In our tests on over 100 crystals, our DFT code's and VASP's mean charges of an element differed by 0.01 e in the median, and by about 0.3 e at most, in perchlorates, where our DFT code's match a calculation with all the electrons."}, "notes": ["Sites are numbered by element in the order of the structure's list, and are given only where an element's atoms differ by 0.05 e or more.", "A Bader charge is not an oxidation state: in a salt it's usually smaller, and in an alloy it also counts how the atoms share the space.", "Our own script averages the atoms' charges, and gives any maximum of the density on a bond between two like atoms of a non-metal or metalloid to those atoms.", "Electrons between the atoms, as in an electride, count as an atom's unless the density has a maximum there."], "structure": {"cell": {"a": 7.997, "c": 5.66}, "sites": [["Zr", "4d", "1/3", "2/3", 0], ["Zr", "6g", 0.2317, 0, 0.25], ["Ge", "6g", 0.596, 0, 0.25], ["N", "2b", 0, 0, 0]], "relaxed_in": "r²SCAN", "starting_structure": "a guess, made by putting other elements into another crystal's structure, and relaxing or resizing it with learned potentials"}, "values": {"mean_charges_e": {"Zr": 1.42, "Ge": -1.75, "N": -1.82}, "charges_of_unlike_sites_e": {"Zr1": 1.16, "Zr2": 1.59}, "mean_basin_volumes_Å3": {"Zr": 14.6, "Ge": 23.8, "N": 12.3}}, "ground_state": {"method": "r²SCAN", "program": "our DFT code", "energy_above_hull_meV_per_atom": 0, "magnetic_order": "none"}, "run_times": {"this_property": ["Our DFT code, r²SCAN single point with Bader charges (18 atoms, 441 k-points): 15 s on 16 vCPUs (AMD EPYC)."]}}